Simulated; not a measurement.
{"formula": "Sr5Au6", "space_group": "Cmmm", "property": "orbital make-up of the electronic states", "method": {"name": "r²SCAN, with Löwdin's projections of the states", "program": "our DFT code", "known_error": "In our tests on 61 crystals, our DFT code and VASP agreed within 0.05 eV on a centre and 1 point on a share nine times in ten, but another choice of orbitals often changes a share by 10 to 60% of itself, and typically moves a centre by 0.1 eV, or by 0.3 for an early metal's d and 0.7 for a metal's p."}, "notes": ["Our DFT code projects the states on free atoms' orbitals, made orthogonal by Löwdin's method, and our own script averages over energy, so counts and shares are approximate.", "A shell's centre is the mean energy of the middle 80% of its filled states, over all its element's atoms, and its marks are the means around their 10% and 90% points. Its count includes its share of the bonds, so a formally empty shell has one too.", "Energies are from the Fermi level, and states are counted down to −12 eV. A shell may have gaps between its marks, so its centre is a mean and needn't be a level. Weight in a distant band can pull a mark far out, and the centre too.", "Densities of states are of both spins, and are converged to about 5%, except beside narrow peaks and in dips. Those at the Fermi level are averaged over about 0.1 eV, so beside a steep edge they take in its tail.", "The empty d shell of Sr is projected on for the shares, and not for the counts.", "The d shell of Sr is wide enough to take in part of the neighbours' states, so its weight at the Fermi level can be too high.", "These states are calculated without spin–orbit coupling, which would split Au 5d."], "caution": "Some of these results are doubtful; see the notes after them.", "values": {"filled_shells": {"Au 5d": {"electrons_per_atom": 9.9, "centre_eV": -4.61, "lower_mark_eV": -5.5, "upper_mark_eV": -3.6}}, "states_at_the_fermi_level_per_eV_per_atom": 0.41, "mean_states_per_eV_per_atom_in_ranges_from_the_fermi_level": {"−1.5 to 0 eV": 0.31, "−0.3 to 0 eV": 0.42, "0 to 0.3 eV": 0.44, "0 to 1.5 eV": 0.66}, "shares_at_the_fermi_level_percent": {"Sr 4d": 51, "Au 5d": 5, "the rest": 44}, "states_at_the_fermi_level_per_eV_per_atom_of_its_element": {"Sr 4d": 0.46, "Au 5d": 0.034}}, "structure": {"cell": {"a": 4.617, "b": 32.05, "c": 4.256}, "sites": [["Sr", "2a", 0, 0, 0], ["Sr", "4i", 0, 0.3839, 0], ["Sr", "4j", 0, 0.1982, 0.5], ["Au", "4i", 0, 0.2782, 0], ["Au", "4j", 0, 0.0958, 0.5], ["Au", "4j", 0, 0.4574, 0.5]], "relaxed_in": "r²SCAN", "starting_structure": "a guess, made by putting other elements into another crystal's structure, and relaxing or resizing it with learned potentials"}, "ground_state": {"method": "r²SCAN", "program": "our DFT code", "energy_above_hull_meV_per_atom": 2, "magnetic_order": "none"}, "notes_on_the_results": {"notes": ["Within 1.5 eV of the Fermi level the density of states, per eV and atom and averaged over about 0.1 eV, is highest (0.92) at +0.90 eV. Within 1.5 eV of the Fermi level it is lowest (0.17) at the lower end of that range.", "The rest of the states lies in shells that aren't named, such as most elements' outer s, or in no orbital, as between the atoms. At the Fermi level it is so large that the named shells are a poor description. Most metals' empty p shells aren't projected on, so their neighbours' counts and shares take in part of that weight."]}, "run_times": {"this_property": ["Our DFT code, r²SCAN single point with density of states, 2 runs (11 atoms, 8×8×8 k-mesh, 3,600-point k-mesh for the density of states): 93 to 94 s each on 16 vCPUs (AMD EPYC).", "Of these, the runs added for the analysis of the shells (methods run: r²SCAN) used 25 vCPU-minutes.", "Of these, the runs added for the analysis of the Fermi level (methods run: r²SCAN) used 25 vCPU-minutes.", "A calculation may also rest on runs that weren't added for it."]}}